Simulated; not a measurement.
{"subject": "Diffusion of H as an interstitial, at charge -1, along the Σ5 (001) twist boundary of Si (diamond)", "series": ["Interstitials diffusing along the Σ5 (001) twist boundary of Si (diamond), in which the moving element or its charge changes", "Diffusion of H as an interstitial, at charge -1, along grain boundaries of Si (diamond), in which the boundary changes"], "method": "Plane-wave PAW r²SCAN, at a cutoff of 510 eV, with no spin–orbit coupling, zero-point energy, tunnelling or entropy. The periodic cell has 252 sites and one defect, 12.2 Å from its images. Its size is fixed, as are the atoms at its second boundary, 15.7 Å away on one side and 18.2 Å on the other side. The perfect crystal's cell has 216 sites, and meshes that are about as dense. A learned potential proposed the defect's forms and the hops between them, some of several atoms at once, within about 4.5 Å of the boundary. An optimiser of ours then relaxed on r²SCAN's forces the forms that might be lowest, and the forms and saddles of the lowest routes, aiming at 0.03 eV/Å, on 4 k-points and with a Gaussian smearing of 0.01 eV. Those runs had no spin. For some lesser hop it found only a path that stays under the route's top, and no saddle. Hops in which atoms pass from site to site in a ring round the cell were left out. Each relaxed hop was traced from end to end, in steps that move no atom by more than about 0.7 Å, so a short one may have no points but its ends and its top. No frequencies were calculated. Each energy is a single point on 4 k-points, with a search for lower electronic states, extrapolated from a smearing of 0.01 eV. In the hybrids that search is the program's lighter one. The other methods are such single points on r²SCAN's deciding structures, on 4 k-points, scaled to their own volume of Si: HSE06 (480 eV, lengths × 0.999), DD-PBE0 (480 eV, lengths × 1.0024) and PBEsol (480 eV, lengths × 0.9978). Lengths, charges and moments are r²SCAN's. DD-PBE0 is a dielectric-dependent hybrid, whose share of exact exchange, 0.085, is one over r²SCAN's electronic permittivity of the host. The cell's charge is fixed, on a uniform background, with no correction for its images. Levels are means over the k-points, counted from the perfect crystal's valence edge. One with little share near the defect is the host's. The cell's charge bends the bands, and so shifts them by tenths of an eV or more. A route is a chain of hops that carries H on without end, at least partly along the named direction, and its migration barrier is its highest point over that defect's lowest form. Each migration barrier counts from the lowest state in its own cell, so where the boundary binds the mover it can have a higher one than the crystal and still carry more.", "known_errors": "In random cases with a gap, a second search, twice as hard and on another potential, changed the easiest direction's value by 0.14 eV on average (10% of the mean value), and by over 0.1 eV in 2 of 12, and the other direction's by 0.05 eV on average (3% of the mean value), and by over 0.1 eV in 1 of 10. In tests, mostly of metals' grain boundaries, a new search in a cell of about twice the area changed the easiest direction's value by 0.15 eV on average (8% of the mean value), and by over 0.1 eV in 7 of 12, and the other direction's by 0.13 eV on average (6% of the mean value), and by over 0.1 eV in 3 of 11. One ordered boundary or interface at 0 K isn't a real one, which is more disordered and has many routes.", "lab_check": "Too few measurements could be compared to pass or fail our migration barriers in semiconductors. The mean error of r²SCAN was 1.39 eV for 5 activation energies of guests in polycrystalline Si, two of them of one guest (51% of their size, with 4 of ours too low). A dopant's measured one includes the cost of forming the defect that carries it, which a migration barrier doesn't. Counted instead from the dopant on its site, as we did only afterwards, As's two values are 30 and 33% too low.", "clean_boundary": {"method": "r²SCAN", "crystal": "diamond", "sigma": 5, "disorientation_deg": 36.87, "energy_J_m2": 0.833, "excess_volume_A": -0.2, "work_of_separation_J_m2": 2.68, "roomiest_hole_radius_A": 2.56, "roomiest_hole_radius_in_the_bulk_A": 2.36, "repeat_in_coincidence_cells": 1, "found_by": "A search of 7,243 trials on interatomic potentials, ranked by the learned PET-MAD, varied the grains' slide, the boundary's number of atoms and its repeat, at the crystal's composition. r²SCAN relaxed the lowest candidates, and this is the lowest of those that ended soundly, or the simplest that ties with it. Another form lies within 3% of its energy."}, "gap_of_the_perfect_crystal_eV": {"r²SCAN": 0.77, "HSE06": 1.14, "DD-PBE0": 0.99, "PBEsol": 0.47}, "in_the_perfect_crystal": [{"defect": "H as an interstitial", "searched": {"PET-MAD": {"starts": 51, "forms": 2, "paths": 15}, "r²SCAN": {"forms": 2, "paths": 2}}, "forms": [{"form": "A", "H": {"neighbours_A": {"Si": [1.7]}, "next_atom_beyond_those_A": 2.48, "Voronoi_volume_A3": 13.9, "Bader_charge_e": -0.56}, "levels": {"r²SCAN": {"highest_filled": {"eV": 0.11, "share_near_the_defect": 0.4}, "lowest_empty": {"eV": 0.98, "share_near_the_defect": 0.03}}, "HSE06": {"highest_filled": {"eV": 0.19, "share_near_the_defect": 0.42}, "lowest_empty": {"eV": 1.35, "share_near_the_defect": 0.03}}}, "over_the_lowest_form_eV": {"r²SCAN": 0.0}}], "main_hops": [{"hop": 1, "between_forms": ["A", "A"], "atoms_that_move_A": [["H", 0.55]], "H_at_the_top": {"neighbours_A": {"Si": [2.02, 2.03]}, "next_atom_beyond_those_A": 2.52, "Voronoi_volume_A3": 13.9, "Bader_charge_e": -0.43}, "levels": {"r²SCAN": {"highest_filled": {"eV": 0.02, "share_near_the_defect": 0.43}, "lowest_empty": {"eV": 0.98, "share_near_the_defect": 0.03}}}, "top_over_its_two_ends_eV": {"r²SCAN": [0.06, 0.06]}, "top_over_the_lowest_form_eV": {"r²SCAN": 0.06}}, {"hop": 2, "between_forms": ["A", "A"], "atoms_that_move_A": [["H", 3.03]], "H_at_the_top": {"neighbours_A": {"Si": [2.21, 2.23, 2.24, 2.25, 2.27, 2.28]}, "next_atom_beyond_those_A": 3.5, "Voronoi_volume_A3": 14.4, "Bader_charge_e": -0.37}, "levels": {"r²SCAN": {"highest_filled": {"eV": 0.4, "share_near_the_defect": 0.5}, "lowest_empty": {"eV": 0.98, "share_near_the_defect": 0.06}}, "HSE06": {"highest_filled": {"eV": 0.53, "share_near_the_defect": 0.52}, "lowest_empty": {"eV": 1.35, "share_near_the_defect": 0.05}}}, "top_over_its_two_ends_eV": {"r²SCAN": [0.42, 0.42]}, "top_over_the_lowest_form_eV": {"r²SCAN": 0.42}}], "lowest_route_in_any_direction": {"hops_in_a_repeat": 4, "repeat_A": 3.85, "highest_hop": 2, "migration_barrier_eV": {"r²SCAN": 0.42, "HSE06": 0.46, "DD-PBE0": 0.42, "PBEsol": 0.34}}}], "at_the_boundary": [{"defect": "H as an interstitial", "searched": {"PET-MAD": {"starts": 252, "forms": 100, "paths": 529}, "r²SCAN": {"forms": 66, "paths": 37, "further_tops_looked_at": 113}}, "forms": [{"form": "A", "H": {"height_A": 3.39, "neighbours_A": {"Si": [1.61]}, "next_atom_beyond_those_A": 2.25, "Voronoi_volume_A3": 16.2}, "levels": {"r²SCAN": {"highest_filled": {"eV": 0.37, "share_near_the_defect": 0.39}, "lowest_empty": {"eV": 1.03, "share_near_the_defect": 0.01}}, "HSE06": {"highest_filled": {"eV": 0.46, "share_near_the_defect": 0.4}, "lowest_empty": {"eV": 1.4, "share_near_the_defect": 0.01}}}, "over_the_lowest_form_eV": {"r²SCAN": 0.0}}, {"form": "B", "H": {"height_A": 3.3, "neighbours_A": {"Si": [1.61]}, "next_atom_beyond_those_A": 2.25, "Voronoi_volume_A3": 16.1}, "levels": {"r²SCAN": {"highest_filled": {"eV": 0.37, "share_near_the_defect": 0.39}, "lowest_empty": {"eV": 1.01, "share_near_the_defect": 0.01}}, "HSE06": {"highest_filled": {"eV": 0.45, "share_near_the_defect": 0.4}, "lowest_empty": {"eV": 1.37, "share_near_the_defect": 0.01}}}, "over_the_lowest_form_eV": {"r²SCAN": 0.01}}, {"form": "C", "H": {"height_A": 1.91, "neighbours_A": {"Si": [1.58]}, "next_atom_beyond_those_A": 2.44, "Voronoi_volume_A3": 15.2}, "levels": {"r²SCAN": {"highest_filled": {"eV": 0.38, "share_near_the_defect": 0.42}, "lowest_empty": {"eV": 1.03, "share_near_the_defect": 0.01}}}, "over_the_lowest_form_eV": {"r²SCAN": 0.09}}, {"form": "D", "H": {"height_A": 1.78, "neighbours_A": {"Si": [1.59]}, "next_atom_beyond_those_A": 2.42, "Voronoi_volume_A3": 15.1}, "levels": {"r²SCAN": {"highest_filled": {"eV": 0.38, "share_near_the_defect": 0.42}, "lowest_empty": {"eV": 1.02, "share_near_the_defect": 0.01}}}, "over_the_lowest_form_eV": {"r²SCAN": 0.1}}, {"form": "E", "H": {"height_A": 2.43, "neighbours_A": {"Si": [1.59]}, "next_atom_beyond_those_A": 2.56, "Voronoi_volume_A3": 15.4}, "levels": {"r²SCAN": {"highest_filled": {"eV": 0.4, "share_near_the_defect": 0.32}, "lowest_empty": {"eV": 1.03, "share_near_the_defect": 0.0}}}, "over_the_lowest_form_eV": {"r²SCAN": 0.16}}, {"form": "F", "H": {"height_A": 1.27, "neighbours_A": {"Si": [1.55]}, "next_atom_beyond_those_A": 2.4, "Voronoi_volume_A3": 13.8}, "levels": {"r²SCAN": {"highest_filled": {"eV": 0.56, "share_near_the_defect": 0.4}, "lowest_empty": {"eV": 1.03, "share_near_the_defect": 0.01}}}, "over_the_lowest_form_eV": {"r²SCAN": 0.21}}, {"form": "G", "H": {"height_A": 1.1, "neighbours_A": {"Si": [1.6]}, "next_atom_beyond_those_A": 2.39, "Voronoi_volume_A3": 14.2}, "levels": {"r²SCAN": {"highest_filled": {"eV": 0.48, "share_near_the_defect": 0.41}, "lowest_empty": {"eV": 1.02, "share_near_the_defect": 0.01}}}, "over_the_lowest_form_eV": {"r²SCAN": 0.31}}, {"form": "H", "H": {"height_A": 1.2, "neighbours_A": {"Si": [1.6]}, "next_atom_beyond_those_A": 2.38, "Voronoi_volume_A3": 14.2}, "levels": {"r²SCAN": {"highest_filled": {"eV": 0.49, "share_near_the_defect": 0.41}, "lowest_empty": {"eV": 1.04, "share_near_the_defect": 0.01}}}, "over_the_lowest_form_eV": {"r²SCAN": 0.32}}, {"form": "I", "H": {"height_A": 0.05, "neighbours_A": {"Si": [1.7, 1.7]}, "next_atom_beyond_those_A": 3.02, "Voronoi_volume_A3": 16.2}, "levels": {"r²SCAN": {"highest_filled": {"eV": 0.95, "share_near_the_defect": 0.34}, "lowest_empty": {"eV": 1.06, "share_near_the_defect": 0.02}}}, "over_the_lowest_form_eV": {"r²SCAN": 0.33}}, {"form": "J", "H": {"height_A": 0.78, "neighbours_A": {"Si": [1.61]}, "next_atom_beyond_those_A": 2.36, "Voronoi_volume_A3": 15.1}, "levels": {"r²SCAN": {"highest_filled": {"eV": 0.32, "share_near_the_defect": 0.38}, "lowest_empty": {"eV": 1.04, "share_near_the_defect": 0.01}}}, "over_the_lowest_form_eV": {"r²SCAN": 0.43}}, {"form": "K", "H": {"height_A": 0.06, "neighbours_A": {"Si": [1.65]}, "next_atom_beyond_those_A": 2.38, "Voronoi_volume_A3": 14.2}, "levels": {"r²SCAN": {"highest_filled": {"eV": 0.34, "share_near_the_defect": 0.4}, "lowest_empty": {"eV": 1.03, "share_near_the_defect": 0.01}}}, "over_the_lowest_form_eV": {"r²SCAN": 0.44}}, {"form": "L", "H": {"height_A": 0.32, "neighbours_A": {"Si": [1.65]}, "next_atom_beyond_those_A": 2.29, "Voronoi_volume_A3": 14.3}, "levels": {"r²SCAN": {"highest_filled": {"eV": 0.32, "share_near_the_defect": 0.36}, "lowest_empty": {"eV": 1.03, "share_near_the_defect": 0.01}}}, "over_the_lowest_form_eV": {"r²SCAN": 0.46}}], "main_hops": [{"hop": 1, "between_forms": ["L", "G"], "atoms_that_move_A": [["H", 1.6]], "H_at_the_top": {"height_A": 0.72, "neighbours_A": {"Si": [1.95, 1.99]}, "next_atom_beyond_those_A": 2.33, "Voronoi_volume_A3": 14.4}, "levels": {"r²SCAN": {"highest_filled": {"eV": 0.29, "share_near_the_defect": 0.45}, "lowest_empty": {"eV": 1.03, "share_near_the_defect": 0.01}}}, "top_over_its_two_ends_eV": {"r²SCAN": [0.16, 0.32]}, "top_over_the_lowest_form_eV": {"r²SCAN": 0.63}}, {"hop": 2, "between_forms": ["L", "H"], "atoms_that_move_A": [["H", 2.2]], "H_at_the_top": {"height_A": 0.63, "neighbours_A": {"Si": [1.89, 1.91]}, "next_atom_beyond_those_A": 2.44, "Voronoi_volume_A3": 14.4}, "levels": {"r²SCAN": {"highest_filled": {"eV": 0.43, "share_near_the_defect": 0.46}, "lowest_empty": {"eV": 1.04, "share_near_the_defect": 0.01}}}, "top_over_its_two_ends_eV": {"r²SCAN": [0.17, 0.32]}, "top_over_the_lowest_form_eV": {"r²SCAN": 0.64}}, {"hop": 3, "between_forms": ["J", "E"], "atoms_that_move_A": [["H", 2.53]], "H_at_the_top": {"height_A": 1.65, "neighbours_A": {"Si": [1.98, 2.08]}, "next_atom_beyond_those_A": 2.52, "Voronoi_volume_A3": 15.7}, "levels": {"r²SCAN": {"highest_filled": {"eV": 0.46, "share_near_the_defect": 0.48}, "lowest_empty": {"eV": 1.02, "share_near_the_defect": 0.01}}}, "top_over_its_two_ends_eV": {"r²SCAN": [0.32, 0.59]}, "top_over_the_lowest_form_eV": {"r²SCAN": 0.75}}, {"hop": 4, "between_forms": ["D", "I"], "atoms_that_move_A": [["H", 3.17]], "H_at_the_top": {"height_A": 0.67, "neighbours_A": {"Si": [1.57]}, "next_atom_beyond_those_A": 2.18, "Voronoi_volume_A3": 12.3}, "levels": {"r²SCAN": {"highest_filled": {"eV": 0.49, "share_near_the_defect": 0.54}, "lowest_empty": {"eV": 1.03, "share_near_the_defect": 0.01}}, "HSE06": {"highest_filled": {"eV": 0.6, "share_near_the_defect": 0.56}, "lowest_empty": {"eV": 1.4, "share_near_the_defect": 0.01}}}, "top_over_its_two_ends_eV": {"r²SCAN": [0.7, 0.47]}, "top_over_the_lowest_form_eV": {"r²SCAN": 0.81}}, {"hop": 5, "between_forms": ["A", "F"], "atoms_that_move_A": [["H", 3.56]], "H_at_the_top": {"height_A": 0.78, "neighbours_A": {"Si": [1.57]}, "next_atom_beyond_those_A": 2.19, "Voronoi_volume_A3": 12.3}, "levels": {"r²SCAN": {"highest_filled": {"eV": 0.5, "share_near_the_defect": 0.58}, "lowest_empty": {"eV": 1.03, "share_near_the_defect": 0.03}}, "HSE06": {"highest_filled": {"eV": 0.6, "share_near_the_defect": 0.6}, "lowest_empty": {"eV": 1.4, "share_near_the_defect": 0.03}}}, "top_over_its_two_ends_eV": {"r²SCAN": [0.81, 0.59]}, "top_over_the_lowest_form_eV": {"r²SCAN": 0.81}}, {"hop": 6, "between_forms": ["K", "E"], "atoms_that_move_A": [["H", 3.44]], "H_at_the_top": {"height_A": 0.84, "neighbours_A": {"Si": [1.56]}, "next_atom_beyond_those_A": 2.25, "Voronoi_volume_A3": 14.3}, "levels": {"r²SCAN": {"highest_filled": {"eV": 0.67, "share_near_the_defect": 0.52}, "lowest_empty": {"eV": 1.03, "share_near_the_defect": 0.01}}, "HSE06": {"highest_filled": {"eV": 0.8, "share_near_the_defect": 0.54}, "lowest_empty": {"eV": 1.4, "share_near_the_defect": 0.01}}}, "top_over_its_two_ends_eV": {"r²SCAN": [0.4, 0.68]}, "top_over_the_lowest_form_eV": {"r²SCAN": 0.84}}, {"hop": 7, "between_forms": ["B", "J"], "atoms_that_move_A": [["H", 4.12]], "H_at_the_top": {"height_A": 2.27, "neighbours_A": {"Si": [1.62]}, "next_atom_beyond_those_A": 2.12, "Voronoi_volume_A3": 15.6}, "levels": {"r²SCAN": {"highest_filled": {"eV": 0.6, "share_near_the_defect": 0.48}, "lowest_empty": {"eV": 1.02, "share_near_the_defect": 0.01}}, "HSE06": {"highest_filled": {"eV": 0.72, "share_near_the_defect": 0.5}, "lowest_empty": {"eV": 1.38, "share_near_the_defect": 0.01}}}, "top_over_its_two_ends_eV": {"r²SCAN": [0.89, 0.47]}, "top_over_the_lowest_form_eV": {"r²SCAN": 0.9}}], "lowest_route_along_[310]": {"hops_in_a_repeat": 8, "repeat_A": {"[310]": 8.61, "[-130]": 0.0}, "highest_hop": 5, "migration_barrier_eV": {"r²SCAN": 0.81, "HSE06": 0.79, "DD-PBE0": 0.75, "PBEsol": 0.72}}, "lowest_route_along_[-130]": {"hops_in_a_repeat": 6, "repeat_A": {"[310]": 0.0, "[-130]": 8.61}, "highest_hop": 7, "migration_barrier_eV": {"r²SCAN": 0.9, "HSE06": 0.92, "DD-PBE0": 0.86, "PBEsol": 0.8}}}], "result": {"in the perfect crystal": {"migration_barrier_eV": {"r²SCAN": 0.42, "HSE06": 0.46, "DD-PBE0": 0.42, "PBEsol": 0.34}}, "along [310]": {"migration_barrier_eV": {"r²SCAN": 0.81, "HSE06": 0.79, "DD-PBE0": 0.75, "PBEsol": 0.72}}, "along [-130]": {"migration_barrier_eV": {"r²SCAN": 0.9, "HSE06": 0.92, "DD-PBE0": 0.86, "PBEsol": 0.8}}, "easiest_direction_less_the_perfect_crystal_eV": {"r²SCAN": 0.39, "HSE06": 0.33, "DD-PBE0": 0.33, "PBEsol": 0.37}, "agreement": "The methods agree on the sign. In r²SCAN, HSE06, DD-PBE0 and PBEsol the migration barrier is higher along the boundary. They span 0.06 eV, or 15% of the largest. A charged cell gives no segregation energy, so this doesn't say whether the boundary carries more or less than the crystal. A barrier can be higher only because the defect is bound.", "log10_rates": {"about": "The common logarithm of (kT/h) exp(−E/kT), per second, with that migration barrier as E. The prefactor is assumed, and entropies and correlation are left out, so it may be off by a few powers of ten. It's for a defect that is already there.", "at_400_C": {"easiest direction": {"r²SCAN": 7.1, "HSE06": 7.2, "DD-PBE0": 7.5, "PBEsol": 7.8, "spread": 0.7}, "perfect crystal": {"r²SCAN": 10.0, "HSE06": 9.7, "DD-PBE0": 10.0, "PBEsol": 10.6, "spread": 0.9}}, "at_1000_C": {"easiest direction": {"r²SCAN": 10.2, "HSE06": 10.3, "DD-PBE0": 10.5, "PBEsol": 10.6, "spread": 0.4}, "perfect crystal": {"r²SCAN": 11.8, "HSE06": 11.6, "DD-PBE0": 11.8, "PBEsol": 12.1, "spread": 0.5}}}}, "structures": {"of": "H as an interstitial, at the boundary, relaxed in r²SCAN", "cell_A": [[8.6081, 8.6081, 0.0], [-8.6081, 8.6081, 0.0], [1.5371, -4.3035, 33.903]], "boundary_at_z_A": 16.95, "symbols": "Si Si Si Si Si Si Si Si Si Si Si Si Si Si Si Si Si Si Si Si Si Si Si Si Si Si Si Si Si Si Si Si Si Si Si Si Si Si Si Si Si Si Si Si Si Si Si Si Si Si Si Si Si Si Si Si Si Si Si Si Si Si Si Si Si Si Si Si Si Si Si Si Si Si Si Si Si Si Si Si Si Si Si Si Si Si Si Si Si Si Si Si Si Si Si Si Si Si Si Si Si Si Si Si Si Si Si Si Si Si Si Si Si Si Si Si Si Si Si Si Si Si Si Si Si Si Si Si Si Si Si Si Si Si Si Si Si Si Si Si Si Si Si Si Si Si Si Si Si Si Si Si Si Si Si Si Si Si Si Si Si Si Si Si Si Si Si Si Si Si Si Si Si Si Si Si Si Si Si Si Si Si Si Si Si Si Si Si Si Si Si Si Si Si Si Si Si Si Si Si Si Si Si Si Si Si Si Si Si Si Si Si Si Si Si Si Si Si Si Si Si Si Si Si Si Si Si Si Si Si Si Si Si Si Si Si Si Si Si Si Si Si Si Si Si Si Si Si Si Si Si Si H", "lowest_form_A": [[1.14, 3.51, 0.18], [2.29, 1.55, 0.42], [5.96, 2.1, 0.69], [6.83, 5.95, 0.91], [0.69, 0.08, 1.31], [4.99, 7.39, 1.31], [3.16, 5.95, 1.7], [4.03, 2.1, 1.92], [7.7, 1.55, 2.19], [0.24, 3.51, 2.43], [1.67, 7.29, 2.92], [7.29, 5.19, 3.05], [3.61, 4.06, 3.06], [4.88, 0.3, 3.14], [6.64, -4.01, 33.38], [7.92, -0.24, 33.46], [4.24, 0.88, 33.46], [9.86, 2.98, 33.59], [1.14, 12.12, 0.18], [2.29, 10.16, 0.42], [5.96, 10.71, 0.69], [6.83, 14.56, 0.91], [0.69, 8.69, 1.31], [4.99, 16.0, 1.31], [3.16, 14.56, 1.7], [4.03, 10.7, 1.92], [7.7, 10.16, 2.19], [0.24, 12.12, 2.43], [1.67, 15.9, 2.92], [7.29, 13.79, 3.05], [3.61, 12.67, 3.06], [4.88, 8.9, 3.14], [6.64, 4.6, 33.38], [7.92, 8.37, 33.46], [4.24, 9.49, 33.46], [9.86, 11.59, 33.59], [1.78, 3.25, 4.26], [6.73, 1.14, 4.28], [5.37, 4.72, 4.36], [8.66, 6.45, 4.38], [3.23, -0.5, 4.46], [2.48, 1.38, 5.64], [7.74, -0.43, 5.68], [4.33, 6.42, 5.69], [6.06, 2.94, 5.7], [0.89, 4.78, 5.78], [4.27, 2.15, 7.02], [6.02, 7.33, 7.04], [0.83, 0.48, 7.06], [7.76, 3.84, 7.08], [2.64, 5.58, 7.1], [6.87, 5.6, 8.39], [1.74, 7.35, 8.38], [5.14, 0.44, 8.41], [3.44, 3.85, 8.44], [8.59, 2.15, 8.49], [8.62, 6.46, 9.72], [5.15, 4.76, 9.77], [3.46, -0.43, 9.81], [6.84, 1.28, 9.82], [1.73, 3.01, 9.82], [5.96, 3.04, 11.12], [0.84, 4.77, 11.13], [7.78, -0.47, 11.14], [2.58, 1.28, 11.18], [4.28, 6.47, 11.15], [7.72, 3.85, 12.41], [2.53, 5.66, 12.51], [4.27, 2.2, 12.52], [0.85, 0.42, 12.52], [6.13, -1.37, 12.56], [5.38, 0.5, 13.75], [8.56, 2.17, 13.82], [3.27, 3.92, 13.86], [1.79, -1.19, 13.93], [7.1, 5.54, 13.87], [3.69, -0.31, 15.04], [5.13, 4.59, 15.03], [1.33, 3.42, 15.14], [6.95, 1.33, 15.28], [8.38, 5.03, 15.87], [0.92, -1.6, 16.07], [4.61, 6.48, 16.25], [5.46, 2.71, 16.46], [3.64, 1.23, 16.87], [7.93, -0.08, 16.89], [1.8, 2.65, 17.28], [2.68, -2.1, 17.54], [6.33, -1.55, 17.77], [7.49, 5.09, 18.08], [8.92, 1.32, 18.52], [5.92, 3.41, 18.63], [2.24, 4.54, 18.64], [3.54, -0.28, 18.72], [9.02, 5.35, 19.88], [5.37, -1.13, 19.87], [4.0, 3.88, 19.95], [7.3, 2.15, 19.97], [1.87, 0.49, 20.05], [1.12, -1.38, 21.23], [6.38, 0.44, 21.27], [4.7, 5.66, 21.28], [2.96, 2.18, 21.29], [8.15, 3.81, 21.39], [2.91, -2.16, 22.61], [8.07, -0.48, 22.63], [6.39, 4.75, 22.66], [4.66, 1.28, 22.65], [1.27, 3.02, 22.7], [8.98, 1.25, 23.99], [3.77, -0.44, 23.99], [5.51, 3.02, 24.0], [7.23, -2.16, 24.03], [2.1, 4.75, 24.04], [7.25, 2.14, 25.34], [5.49, -1.3, 25.36], [8.96, -3.01, 25.37], [2.06, 0.42, 25.38], [3.81, 3.87, 25.4], [6.36, 0.42, 26.7], [8.1, 3.87, 26.72], [9.81, -1.31, 26.74], [4.68, -3.01, 26.75], [2.92, 2.15, 26.76], [8.07, -0.46, 28.06], [2.94, -2.16, 28.07], [4.66, 1.27, 28.1], [6.4, 4.74, 28.11], [9.8, 3.04, 28.12], [8.89, 1.27, 29.4], [3.77, -0.46, 29.45], [5.51, 3.02, 29.45], [2.1, 4.77, 29.48], [7.26, -2.15, 29.5], [2.02, 0.47, 30.73], [7.2, 2.11, 30.81], [5.47, -1.37, 30.82], [3.79, 3.86, 30.83], [9.05, -2.93, 30.88], [8.29, 3.81, 32.05], [2.86, 2.15, 32.13], [6.16, 0.42, 32.15], [4.8, -3.17, 32.23], [9.75, -1.05, 32.26], [1.78, 11.86, 4.26], [6.74, 9.74, 4.28], [5.37, 13.33, 4.36], [8.66, 15.06, 4.38], [3.23, 8.11, 4.46], [2.48, 9.99, 5.64], [7.75, 8.17, 5.69], [4.33, 15.03, 5.69], [6.07, 11.55, 5.69], [0.89, 13.38, 5.78], [4.28, 10.76, 7.01], [6.02, 15.94, 7.04], [0.82, 9.1, 7.05], [7.76, 12.45, 7.07], [2.64, 14.19, 7.1], [6.87, 14.21, 8.38], [1.76, 15.95, 8.4], [5.14, 9.04, 8.4], [3.46, 12.46, 8.43], [8.59, 10.76, 8.48], [8.62, 15.07, 9.72], [5.16, 13.37, 9.76], [3.44, 8.19, 9.78], [6.85, 9.88, 9.8], [1.74, 11.63, 9.8], [5.97, 11.64, 11.1], [0.86, 13.37, 11.12], [7.75, 8.14, 11.13], [2.59, 9.9, 11.16], [4.34, 15.07, 11.19], [7.71, 12.44, 12.42], [2.54, 14.28, 12.5], [4.28, 10.81, 12.51], [0.86, 9.06, 12.52], [6.06, 7.23, 12.5], [5.38, 9.1, 13.72], [8.56, 10.76, 13.82], [3.24, 12.51, 13.84], [1.88, 7.48, 13.92], [6.84, 13.97, 13.95], [3.74, 8.3, 15.06], [5.01, 13.15, 15.14], [1.34, 12.02, 15.16], [6.95, 9.9, 15.26], [8.38, 13.7, 15.76], [0.92, 7.05, 16.01], [4.59, 15.13, 16.27], [5.47, 11.25, 16.49], [3.64, 9.81, 16.9], [7.93, 8.51, 16.9], [1.81, 11.25, 17.3], [2.68, 6.49, 17.49], [6.32, 7.04, 17.77], [7.48, 13.7, 18.02], [8.91, 9.92, 18.51], [5.92, 12.02, 18.64], [2.24, 13.15, 18.66], [3.52, 8.29, 18.72], [9.02, 13.96, 19.84], [5.37, 7.46, 19.87], [4.01, 12.49, 19.96], [7.3, 10.76, 19.97], [1.87, 9.1, 20.05], [1.12, 7.22, 21.22], [6.38, 9.04, 21.26], [4.7, 14.27, 21.28], [2.97, 10.78, 21.3], [8.14, 12.44, 21.37], [2.9, 6.45, 22.6], [8.07, 8.13, 22.63], [6.39, 13.36, 22.65], [4.66, 9.88, 22.65], [1.28, 11.62, 22.72], [8.98, 9.87, 23.98], [3.77, 8.16, 23.99], [5.51, 11.63, 24.0], [7.23, 6.45, 24.03], [2.1, 13.36, 24.04], [7.25, 10.75, 25.34], [5.49, 7.3, 25.35], [8.96, 5.6, 25.37], [2.07, 9.03, 25.39], [3.81, 12.48, 25.4], [6.36, 9.03, 26.7], [8.1, 12.48, 26.72], [9.81, 7.3, 26.73], [4.68, 5.6, 26.75], [2.92, 10.76, 26.76], [8.07, 8.15, 28.06], [2.94, 6.45, 28.07], [4.66, 9.88, 28.1], [6.4, 13.35, 28.11], [9.8, 11.64, 28.12], [8.89, 9.88, 29.4], [3.77, 8.15, 29.45], [5.51, 11.62, 29.45], [2.1, 13.38, 29.47], [7.26, 6.46, 29.5], [2.02, 9.08, 30.73], [7.2, 10.72, 30.81], [5.47, 7.24, 30.82], [3.79, 12.46, 30.83], [9.05, 5.68, 30.88], [8.29, 12.41, 32.05], [2.86, 10.76, 32.13], [6.16, 9.02, 32.15], [4.8, 5.44, 32.23], [9.75, 7.55, 32.26], [8.43, 6.39, 13.56]], "top_of_the_easiest_route_A": [[1.14, 3.51, 0.18], [2.29, 1.55, 0.42], [5.96, 2.1, 0.69], [6.83, 5.95, 0.91], [0.69, 0.08, 1.31], [4.99, 7.39, 1.31], [3.16, 5.95, 1.7], [4.03, 2.1, 1.92], [7.7, 1.55, 2.19], [0.24, 3.51, 2.43], [1.67, 7.29, 2.92], [7.29, 5.19, 3.05], [3.61, 4.06, 3.06], [4.88, 0.3, 3.14], [6.64, -4.01, 33.38], [7.92, -0.24, 33.46], [4.24, 0.88, 33.46], [9.86, 2.98, 33.59], [1.14, 12.12, 0.18], [2.29, 10.16, 0.42], [5.96, 10.71, 0.69], [6.83, 14.56, 0.91], [0.69, 8.69, 1.31], [4.99, 16.0, 1.31], [3.16, 14.56, 1.7], [4.03, 10.7, 1.92], [7.7, 10.16, 2.19], [0.24, 12.12, 2.43], [1.67, 15.9, 2.92], [7.29, 13.79, 3.05], [3.61, 12.67, 3.06], [4.88, 8.9, 3.14], [6.64, 4.6, 33.38], [7.92, 8.37, 33.46], [4.24, 9.49, 33.46], [9.86, 11.59, 33.59], [1.78, 3.25, 4.25], [6.73, 1.14, 4.28], [5.37, 4.72, 4.36], [8.67, 6.45, 4.38], [3.23, -0.5, 4.46], [2.48, 1.38, 5.64], [7.74, -0.44, 5.68], [4.33, 6.42, 5.69], [6.06, 2.94, 5.69], [0.89, 4.78, 5.77], [4.27, 2.15, 7.02], [6.02, 7.33, 7.04], [0.83, 0.48, 7.06], [7.76, 3.84, 7.07], [2.63, 5.58, 7.09], [6.87, 5.59, 8.38], [1.74, 7.34, 8.38], [5.13, 0.41, 8.38], [3.44, 3.85, 8.43], [8.59, 2.14, 8.48], [8.62, 6.46, 9.7], [5.15, 4.75, 9.75], [3.46, -0.44, 9.8], [6.83, 1.24, 9.78], [1.73, 3.01, 9.82], [5.95, 2.99, 11.05], [0.84, 4.77, 11.13], [7.77, -0.48, 11.14], [2.58, 1.28, 11.16], [4.3, 6.46, 11.14], [7.71, 3.79, 12.31], [2.54, 5.67, 12.5], [4.28, 2.19, 12.5], [0.85, 0.44, 12.52], [6.12, -1.38, 12.56], [5.38, 0.5, 13.75], [8.55, 2.18, 13.81], [3.25, 3.9, 13.83], [1.86, -1.13, 13.93], [6.87, 5.37, 13.74], [3.72, -0.28, 15.07], [5.06, 4.59, 15.06], [1.33, 3.43, 15.15], [6.94, 1.34, 15.28], [8.22, 5.19, 15.73], [0.88, -1.55, 16.01], [4.62, 6.51, 16.29], [5.48, 2.72, 16.5], [3.64, 1.26, 16.9], [7.92, -0.07, 16.9], [1.79, 2.67, 17.3], [2.62, -2.09, 17.52], [6.31, -1.54, 17.78], [7.61, 5.14, 18.16], [8.9, 1.33, 18.53], [5.96, 3.5, 18.65], [2.24, 4.56, 18.66], [3.5, -0.28, 18.72], [9.03, 5.4, 20.02], [5.35, -1.12, 19.88], [4.01, 3.9, 19.96], [7.3, 2.18, 19.98], [1.86, 0.51, 20.07], [1.14, -1.35, 21.31], [6.36, 0.46, 21.27], [4.69, 5.68, 21.29], [2.96, 2.21, 21.3], [8.15, 3.81, 21.44], [2.92, -2.14, 22.65], [8.06, -0.47, 22.63], [6.38, 4.76, 22.67], [4.65, 1.3, 22.66], [1.27, 3.04, 22.71], [8.98, 1.25, 24.01], [3.78, -0.42, 24.02], [5.5, 3.03, 24.02], [7.22, -2.14, 24.04], [2.09, 4.76, 24.05], [7.24, 2.15, 25.35], [5.5, -1.29, 25.38], [8.95, -3.0, 25.38], [2.06, 0.44, 25.4], [3.8, 3.88, 25.41], [6.36, 0.44, 26.72], [8.1, 3.88, 26.73], [9.81, -1.31, 26.75], [4.68, -3.0, 26.76], [2.92, 2.16, 26.77], [8.07, -0.45, 28.07], [2.93, -2.15, 28.08], [4.66, 1.28, 28.11], [6.4, 4.74, 28.12], [9.8, 3.04, 28.13], [8.89, 1.28, 29.41], [3.77, -0.45, 29.46], [5.51, 3.02, 29.46], [2.09, 4.78, 29.48], [7.26, -2.15, 29.51], [2.02, 0.48, 30.74], [7.2, 2.12, 30.81], [5.47, -1.36, 30.83], [3.79, 3.86, 30.84], [9.05, -2.92, 30.89], [8.29, 3.81, 32.05], [2.86, 2.15, 32.14], [6.16, 0.42, 32.15], [4.8, -3.17, 32.23], [9.75, -1.05, 32.26], [1.78, 11.86, 4.25], [6.74, 9.74, 4.28], [5.38, 13.32, 4.36], [8.66, 15.06, 4.38], [3.23, 8.11, 4.46], [2.48, 9.99, 5.64], [7.75, 8.17, 5.68], [4.32, 15.01, 5.68], [6.07, 11.55, 5.69], [0.89, 13.38, 5.78], [4.28, 10.76, 7.01], [6.01, 15.92, 7.03], [0.82, 9.09, 7.05], [7.76, 12.45, 7.07], [2.64, 14.18, 7.09], [6.87, 14.2, 8.39], [1.76, 15.95, 8.38], [5.14, 9.04, 8.39], [3.46, 12.46, 8.43], [8.59, 10.76, 8.48], [8.62, 15.07, 9.71], [5.15, 13.36, 9.77], [3.44, 8.18, 9.78], [6.84, 9.89, 9.79], [1.74, 11.62, 9.8], [5.96, 11.64, 11.1], [0.86, 13.37, 11.09], [7.77, 8.14, 11.11], [2.59, 9.89, 11.16], [4.32, 15.06, 11.19], [7.71, 12.44, 12.42], [2.53, 14.27, 12.52], [4.27, 10.8, 12.51], [0.86, 9.05, 12.53], [6.1, 7.24, 12.48], [5.38, 9.09, 13.73], [8.55, 10.77, 13.82], [3.2, 12.49, 13.85], [1.88, 7.48, 13.92], [6.82, 13.97, 13.95], [3.74, 8.31, 15.08], [4.98, 13.16, 15.14], [1.26, 12.1, 15.16], [6.93, 9.93, 15.28], [8.37, 13.71, 15.77], [0.91, 7.06, 16.01], [4.56, 15.12, 16.29], [5.44, 11.28, 16.5], [3.58, 9.86, 16.89], [7.91, 8.54, 16.91], [1.74, 11.31, 17.3], [2.66, 6.51, 17.5], [6.36, 7.03, 17.82], [7.46, 13.71, 18.02], [8.9, 9.93, 18.52], [5.9, 12.04, 18.64], [2.18, 13.18, 18.7], [3.52, 8.32, 18.72], [9.01, 13.98, 19.84], [5.37, 7.49, 19.9], [3.98, 12.51, 19.95], [7.29, 10.78, 19.98], [1.87, 9.11, 20.05], [1.11, 7.23, 21.23], [6.37, 9.07, 21.29], [4.69, 14.28, 21.28], [2.95, 10.8, 21.3], [8.14, 12.45, 21.38], [2.89, 6.46, 22.62], [8.06, 8.16, 22.66], [6.38, 13.38, 22.66], [4.64, 9.9, 22.66], [1.28, 11.61, 22.75], [8.97, 9.89, 24.01], [3.76, 8.18, 24.0], [5.5, 11.64, 24.01], [7.22, 6.46, 24.04], [2.1, 13.37, 24.06], [7.24, 10.77, 25.36], [5.48, 7.32, 25.36], [8.96, 5.61, 25.38], [2.06, 9.03, 25.41], [3.81, 12.49, 25.42], [6.35, 9.04, 26.71], [8.1, 12.49, 26.73], [9.81, 7.31, 26.74], [4.67, 5.6, 26.76], [2.92, 10.76, 26.77], [8.06, 8.16, 28.06], [2.94, 6.45, 28.08], [4.65, 9.89, 28.11], [6.4, 13.36, 28.12], [9.79, 11.65, 28.13], [8.89, 9.88, 29.4], [3.77, 8.15, 29.46], [5.51, 11.63, 29.46], [2.09, 13.39, 29.48], [7.26, 6.46, 29.5], [2.02, 9.08, 30.74], [7.2, 10.72, 30.81], [5.47, 7.24, 30.83], [3.79, 12.47, 30.84], [9.05, 5.69, 30.88], [8.29, 12.42, 32.05], [2.86, 10.76, 32.14], [6.16, 9.02, 32.15], [4.8, 5.44, 32.23], [9.75, 7.56, 32.26], [6.79, 5.66, 16.17]]}, "run_times": ["search for forms and paths on the learned potential PET-MAD, 3 runs (253 atoms): 51 to 8,625 s each on 16 vCPUs (AMD EPYC, AMD EPYC 9755).", "r²SCAN relaxations of forms, paths and saddles in the DFT code, 174 runs (217 to 253 atoms): 105 to 16,037 s each on 16 vCPUs (AMD EPYC, AMD EPYC 9755, Intel Xeon).", "search for forms and paths on the learned potential PET-MAD, 41 runs (217 to 253 atoms): 3 to 3,000 s each on 8 vCPUs (AMD EPYC, AMD EPYC 9755, Intel Xeon).", "r²SCAN relaxations of forms, paths and saddles in the DFT code, 80 runs (253 atoms): 9 to 299 s each on one H100.", "r²SCAN single point, with a search for lower electronic states, in the DFT code, 20 runs (216 to 253 atoms): 17 to 54 s each on one H100.", "HSE06 stresses of the perfect crystal, for its lattice, in the DFT code (2 atoms): 7 s on 16 vCPUs (AMD EPYC).", "HSE06 single point, with a search for lower electronic states, in the DFT code, 6 runs (253 atoms): 60 to 71 s each on one H100.", "r²SCAN electronic permittivity of the perfect crystal (2 atoms): 3 s on 16 vCPUs (AMD EPYC).", "DD-PBE0 stresses of the perfect crystal, for its lattice, in the DFT code (2 atoms): 12 s on 16 vCPUs (AMD EPYC).", "DD-PBE0 single point, with a search for lower electronic states, in the DFT code, 6 runs (253 atoms): 70 to 80 s each on one H100.", "PBEsol stresses of the perfect crystal, for its lattice, in the DFT code (2 atoms): 3 s on 16 vCPUs (AMD EPYC).", "PBEsol single point, with a search for lower electronic states, in the DFT code, 6 runs (253 atoms): 21 to 28 s each on one H100.", "r²SCAN single point, with a search for lower electronic states, in the DFT code, 4 runs (217 to 252 atoms): 17 to 21 s each on one H200.", "HSE06 single point, with a search for lower electronic states, in the DFT code, 4 runs (216 to 252 atoms): 40 to 57 s each on one H200.", "DD-PBE0 single point, with a search for lower electronic states, in the DFT code, 4 runs (216 to 252 atoms): 43 to 58 s each on one H200.", "PBEsol single point, with a search for lower electronic states, in the DFT code, 4 runs (216 to 252 atoms): 12 to 16 s each on one H200.", "r²SCAN band edges of the perfect crystal (2 atoms): 3 s on 16 vCPUs (AMD EPYC).", "HSE06 band edges of the perfect crystal (2 atoms): 5 s on 16 vCPUs (AMD EPYC).", "DD-PBE0 band edges of the perfect crystal (2 atoms): 6 s on 16 vCPUs (AMD EPYC).", "PBEsol band edges of the perfect crystal (2 atoms): 3 s on 16 vCPUs (AMD EPYC)."]}